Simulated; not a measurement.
{"series": "The 180° wall on (11-20), the Y wall, in LiNbO₃, on its own relaxed lattice, with a defect at (0.5, 0.5, 0.5) of the non-polar parent's rhombohedral cell, in a supercell of 220 sites", "what_changes": "the defect", "about": "These values are gathered from the members' own records, and the series may have further members that aren't given here. A pair of members is compared in the methods that have both. The methods disagree on it if two put it in opposite orders, each by more than any stated margin, and it's otherwise too close to tell if one is within that margin. Signs are counted likewise. A percentage is null where the mean size is within the margin. Agreement between methods doesn't show that they're right.", "quantities": [{"quantity": "the defect's binding energy to the wall, in eV", "methods_and_checks": ["Plane-wave PAW DFT at 0 K in the DFT code. The structures are r²SCAN+rVV10's, and the other methods are single points on those, scaled to their own lattices. No measured binding energy was found. In cells of 1.5 to 2.25 times the area, those of 54 cases in wurtzites changed on average by 7% of their mean size (one more took another form), three in PbTiO₃ by 27% and nine in HfO₂ by 23%."], "members": [{"member": "Hf in place of Nb, with a charge of −1", "r²SCAN+rVV10": 0.117, "r²SCAN": 0.121, "PBEsol": 0.099, "LDA": 0.088, "HSE06": 0.122}, {"member": "Mo in place of Nb, with a charge of +1", "r²SCAN+rVV10": 0.027, "r²SCAN": 0.03, "PBEsol": 0.025, "LDA": 0.021, "HSE06": 0.03}, {"member": "Sn in place of Nb, with a charge of −1", "r²SCAN+rVV10": 0.165, "r²SCAN": 0.168, "PBEsol": 0.138, "LDA": 0.122, "HSE06": 0.166}, {"member": "Ta in place of Nb, neutral", "r²SCAN+rVV10": 0.045, "r²SCAN": 0.046, "PBEsol": 0.036, "LDA": 0.027, "HSE06": 0.05}, {"member": "V in place of Nb, neutral", "r²SCAN+rVV10": 0.003, "r²SCAN": 0.006, "PBEsol": 0.005, "LDA": 0.004, "HSE06": 0.009}, {"member": "W in place of Nb, with a charge of +1", "r²SCAN+rVV10": 0.034, "r²SCAN": 0.036, "PBEsol": 0.031, "LDA": 0.027, "HSE06": 0.038}, {"member": "Zr in place of Nb, with a charge of −1", "r²SCAN+rVV10": 0.101, "r²SCAN": 0.106, "PBEsol": 0.089, "LDA": 0.078, "HSE06": 0.109}], "agreement": {"margin": 0.02, "all methods": {"on_each_member's_sign": {"agree": 6, "disagree": 0, "too_close_to_tell": 1}, "on_each_pair's_order": {"agree": 16, "disagree": 0, "too_close_to_tell": 5}}, "r²SCAN against r²SCAN+rVV10": {"on_each_member's_sign": {"agree": 6, "disagree": 0, "too_close_to_tell": 1}, "on_each_pair's_order": {"agree": 17, "disagree": 0, "too_close_to_tell": 4}, "mean_difference": 0.003, "mean_absolute_difference_as_percent_of_the_mean_size": 4.3, "mean_absolute_difference_in_changes_between_members_as_percent_of_their_mean_size": 2.2}, "PBEsol against r²SCAN+rVV10": {"on_each_member's_sign": {"agree": 6, "disagree": 0, "too_close_to_tell": 1}, "on_each_pair's_order": {"agree": 16, "disagree": 0, "too_close_to_tell": 5}, "mean_difference": -0.00986, "mean_absolute_difference_as_percent_of_the_mean_size": 14.8, "mean_absolute_difference_in_changes_between_members_as_percent_of_their_mean_size": 17.5}, "LDA against r²SCAN+rVV10": {"on_each_member's_sign": {"agree": 6, "disagree": 0, "too_close_to_tell": 1}, "on_each_pair's_order": {"agree": 16, "disagree": 0, "too_close_to_tell": 5}, "mean_difference": -0.0179, "mean_absolute_difference_as_percent_of_the_mean_size": 25.8, "mean_absolute_difference_in_changes_between_members_as_percent_of_their_mean_size": 26.5}, "HSE06 against r²SCAN+rVV10": {"on_each_member's_sign": {"agree": 6, "disagree": 0, "too_close_to_tell": 1}, "on_each_pair's_order": {"agree": 17, "disagree": 0, "too_close_to_tell": 4}, "mean_difference": 0.00457, "mean_absolute_difference_as_percent_of_the_mean_size": 6.5, "mean_absolute_difference_in_changes_between_members_as_percent_of_their_mean_size": 3.8}}}, {"quantity": "the barrier of the step through the defect, as the mean of its two directions, less the clean wall's, in eV", "methods_and_checks": ["Plane-wave PAW DFT at 0 K in the DFT code. The structures are r²SCAN+rVV10's, and the other methods are single points on those, scaled to their own lattices. These barriers are for a periodic cell, and none has been checked against a measurement. In AlN eight defects' effects on one changed by 100% of their mean size, on average, in a cell of twice the area."], "members": [{"member": "Hf in place of Nb, with a charge of −1", "r²SCAN+rVV10": -0.086, "r²SCAN": -0.099, "PBEsol": -0.064, "HSE06": -0.125}, {"member": "Mo in place of Nb, with a charge of +1", "r²SCAN+rVV10": -0.008, "r²SCAN": -0.01, "PBEsol": -0.004, "HSE06": -0.002}, {"member": "Sn in place of Nb, with a charge of −1", "r²SCAN+rVV10": -0.073, "r²SCAN": -0.088, "PBEsol": -0.059, "HSE06": -0.111}, {"member": "Ta in place of Nb, neutral", "r²SCAN+rVV10": -0.038, "r²SCAN": -0.041, "PBEsol": -0.032, "HSE06": -0.049}, {"member": "V in place of Nb, neutral", "r²SCAN+rVV10": 0.106, "r²SCAN": 0.119, "PBEsol": 0.098, "HSE06": 0.159}, {"member": "W in place of Nb, with a charge of +1", "r²SCAN+rVV10": -0.005, "r²SCAN": -0.002, "PBEsol": -0.015, "HSE06": 0.005}, {"member": "Zr in place of Nb, with a charge of −1", "r²SCAN+rVV10": -0.081, "r²SCAN": -0.094, "PBEsol": -0.059, "HSE06": -0.117}], "agreement": {"margin": 0.02, "all methods": {"on_each_member's_sign": {"agree": 5, "disagree": 0, "too_close_to_tell": 2}, "on_each_pair's_order": {"agree": 16, "disagree": 0, "too_close_to_tell": 5}}, "r²SCAN against r²SCAN+rVV10": {"on_each_member's_sign": {"agree": 5, "disagree": 0, "too_close_to_tell": 2}, "on_each_pair's_order": {"agree": 17, "disagree": 0, "too_close_to_tell": 4}, "mean_difference": -0.00429, "mean_absolute_difference_as_percent_of_the_mean_size": 15.6, "mean_absolute_difference_in_changes_between_members_as_percent_of_their_mean_size": 16.0}, "PBEsol against r²SCAN+rVV10": {"on_each_member's_sign": {"agree": 5, "disagree": 0, "too_close_to_tell": 2}, "on_each_pair's_order": {"agree": 16, "disagree": 0, "too_close_to_tell": 5}, "mean_difference": 0.00714, "mean_absolute_difference_as_percent_of_the_mean_size": 21.7, "mean_absolute_difference_in_changes_between_members_as_percent_of_their_mean_size": 20.9}, "HSE06 against r²SCAN+rVV10": {"on_each_member's_sign": {"agree": 5, "disagree": 0, "too_close_to_tell": 2}, "on_each_pair's_order": {"agree": 17, "disagree": 0, "too_close_to_tell": 4}, "mean_difference": -0.00786, "mean_absolute_difference_as_percent_of_the_mean_size": 48.6, "mean_absolute_difference_in_changes_between_members_as_percent_of_their_mean_size": 52.2}}}, {"quantity": "the highest climb to pass the defect, in the harder direction, less the clean wall's barrier, in eV", "methods_and_checks": ["Plane-wave PAW DFT at 0 K in the DFT code. The structures are r²SCAN+rVV10's, and the other methods are single points on those, scaled to their own lattices. These barriers are for a periodic cell, and none has been checked against a measurement. In AlN eight defects' effects on one changed by 100% of their mean size, on average, in a cell of twice the area."], "members": [{"member": "Hf in place of Nb, with a charge of −1", "r²SCAN+rVV10": 0.118, "r²SCAN": 0.122, "PBEsol": 0.102, "HSE06": 0.123}, {"member": "Mo in place of Nb, with a charge of +1", "r²SCAN+rVV10": 0.108, "r²SCAN": 0.105, "PBEsol": 0.099, "HSE06": 0.119}, {"member": "Sn in place of Nb, with a charge of −1", "r²SCAN+rVV10": 0.166, "r²SCAN": 0.171, "PBEsol": 0.139, "HSE06": 0.171}, {"member": "Ta in place of Nb, neutral", "r²SCAN+rVV10": 0.045, "r²SCAN": 0.047, "PBEsol": 0.037, "HSE06": 0.051}, {"member": "V in place of Nb, neutral", "r²SCAN+rVV10": 0.233, "r²SCAN": 0.254, "PBEsol": 0.218, "HSE06": 0.314}, {"member": "W in place of Nb, with a charge of +1", "r²SCAN+rVV10": 0.074, "r²SCAN": 0.08, "PBEsol": 0.057, "HSE06": 0.089}, {"member": "Zr in place of Nb, with a charge of −1", "r²SCAN+rVV10": 0.101, "r²SCAN": 0.106, "PBEsol": 0.09, "HSE06": 0.111}], "agreement": {"margin": 0.02, "all methods": {"on_each_member's_sign": {"agree": 7, "disagree": 0}, "on_each_pair's_order": {"agree": 17, "disagree": 0, "too_close_to_tell": 4}}, "r²SCAN against r²SCAN+rVV10": {"on_each_member's_sign": {"agree": 7, "disagree": 0}, "on_each_pair's_order": {"agree": 18, "disagree": 0, "too_close_to_tell": 3}, "mean_difference": 0.00571, "mean_absolute_difference_as_percent_of_the_mean_size": 5.4, "mean_absolute_difference_in_changes_between_members_as_percent_of_their_mean_size": 10.6}, "PBEsol against r²SCAN+rVV10": {"on_each_member's_sign": {"agree": 7, "disagree": 0}, "on_each_pair's_order": {"agree": 17, "disagree": 0, "too_close_to_tell": 4}, "mean_difference": -0.0147, "mean_absolute_difference_as_percent_of_the_mean_size": 12.2, "mean_absolute_difference_in_changes_between_members_as_percent_of_their_mean_size": 10.2}, "HSE06 against r²SCAN+rVV10": {"on_each_member's_sign": {"agree": 7, "disagree": 0}, "on_each_pair's_order": {"agree": 18, "disagree": 0, "too_close_to_tell": 3}, "mean_difference": 0.019, "mean_absolute_difference_as_percent_of_the_mean_size": 15.7, "mean_absolute_difference_in_changes_between_members_as_percent_of_their_mean_size": 33.1}}}]}